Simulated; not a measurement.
{"material": "Fm-3m ZrN(100) on Amm2 BaTiO₃(100)", "family": "metals on semiconductors and insulators", "design": {"substrate": "BaTiO3 Amm2", "film": "ZrN", "fit": 1}, "method": "One abrupt interface between two stoichiometric slabs in vacuum, at 0 K, with the film strained to the substrate. Indices are on the axes of each space group's standard setting. Each crystal was relaxed beforehand in r²SCAN+rVV10 in VASP. The learned potential PET-MAD ranked its faces and endings, and with D3 chose the arrangement, and but for magnetic metals and some other magnets set the film's thinning and inner displacements and each slab's far face, which DFT holds as they are. r²SCAN+rVV10 in our DFT code (PAW, 480 eV, dipole correction) relaxed up to 6 Å on each side of the interface, and the same atoms of each slab alone, for up to three pairs of endings. The values are those of the pair with the highest work of separation less the cost of its two cuts, which is the potential's less what the bare slabs gain in DFT. Band edges are those of the unstrained bulk crystals in HSE06, plus any spin–orbit shift from r²SCAN in VASP, lined up by the atoms' potentials in each slab's middle, and followed to the interface along any field there.", "check_against_measurements": {"summary": "The barriers were compared with published measurements on 249 pairs, whatever face was measured and with a pair's two barriers related by its measured gap, and were 0.45 eV off for electrons and 0.53 for holes (root mean square), with the largest misses on wide gaps. Their differences between two substrates under one metal beat predicting none, though for electrons only narrowly without the gaps of over 5 eV, but those between two metals on one substrate didn't: they were 0.44 eV off against 0.38, though 70% of those measured at 0.2 eV or more had the right sign. The works were compared with those of 62 pairs, mostly from liquid drops on ceramics or glass and then raised by 28% (the median by which the solid metals' calculated surface energies exceed their liquids' measured surface tensions), and were 0.76 J/m² too high on average, most of all on nitrides, SiC and diamond, and their differences were worse than predicting none (1.04 against 0.54 J/m²). The dipole is unchecked. Where two metals' barriers were calculated to differ by 0.65 eV or more, the measured difference was typically a third of that, so a ranking of metals is the calculation's, and may not hold in real contacts. The 25 electron barriers that were calculated at 0.6 eV or less, with 1.5 eV or more for holes, were 0.5 eV too low on average. About a fifth of the library was added after this comparison: most of its magnets, ordered alloys and semimetals, every crystal of over 24 atoms, and those with Pr, Nd or a noble gas. Eleven electron barriers with those metals, seven of them Cr's, were then 0.77 eV off, or 0.43 without Cr on BN, which was 2.2 eV too low. Three more were stopped unfinished.", "properties": {"electron barrier": {"bar": "missed, with an error in a change of substrate of 0.63 eV, against a bar of 0.40 and 1.31 for predicting no change", "least_change_taken_as_resolved": "0.65 eV"}, "hole barrier": {"bar": "missed, with an error in a change of substrate of 0.80 eV, against a bar of 0.40 and 1.71 for predicting no change", "least_change_taken_as_resolved": "0.8 eV"}}, "failed": {"a barrier's change between two metals on one substrate": "an error of 0.44 eV, against a bar of 0.40 and 0.38 for predicting no change", "work of separation": "an error in a change of 1.04 J/m², against a bar of 0.45 and 0.54 for predicting no change"}}, "known_limit": "Against measurements of liquid metals on crystals with a gap, this method's works of separation did worse than predicting no change. They are those of ideal, clean faces, and can be many times the measured ones, above all on diamond, SiC and nitrides.", "warnings": ["Nothing tests how far the two crystals would react in time, or whether this interface could be grown. Other faces, endings or oxygen contents can give very different values."], "caution": "Some of these results are doubtful; see the notes after them.", "substrate": {"formula": "BaTiO3", "space_group": "Amm2", "lattice_lengths_A": [3.972, 5.668, 5.683], "face": "(100)", "cells_in_the_ending": 1, "outer_planes_before_relaxing": "TiO₂, BaO at 2.0 Å", "on_the_relaxed_bare_face": "each element's outermost atom lies at a depth of 0.0 Å for O, 0.1 Å for Ti and 1.9 Å for Ba", "hse06_gap_eV": 3.52, "r2scan_rvv10_gap_without_spin_orbit_coupling_eV": 2.44, "spin_orbit_coupling_included": true, "bare_ionisation_energy_eV": 7.51, "bare_electron_affinity_eV": 4.0}, "film": {"formula": "ZrN", "space_group": "Fm-3m", "lattice_lengths_A": [4.58, 4.58, 4.58], "face": "(100)", "cells_in_the_ending": 1, "outer_planes_before_relaxing": "ZrN, ZrN at 2.3 Å", "on_the_relaxed_bare_face": "each element's outermost atom lies at a depth of 0.0 Å for N and 0.2 Å for Zr", "note": "The lattice lengths are the unstrained crystal's, and the bare levels the strained film's.", "bare_work_function_eV": 2.08}, "fit": "8 cells of ZrN(100) on 5 of BaTiO₃(100), with [010] along [031], in 80.5 Å² and 221 atoms; the film is strained by −1.9% and −2.2% in the plane and +0.8% along its normal", "values": {"electron_barrier_eV": 0.18, "hole_barrier_eV": 3.34, "work_of_separation_J_per_m2": 1.97, "shortest_distance_across_A": 2.08, "interface_dipole_eV": -2.09}, "standard_errors": {"electron_barrier_eV": 0.2, "hole_barrier_eV": 0.2, "interface_dipole_eV": 0.2}, "definitions": {"electron_barrier_eV": "The substrate's conduction edge less the Fermi level.", "hole_barrier_eV": "The Fermi level less the substrate's valence edge.", "work_of_separation_J_per_m2": "The energy to part the interface into two relaxed slabs, with the film still strained.", "shortest_distance_across_A": "The shortest distance between an atom of the substrate and one of the film.", "interface_dipole_eV": "How far joining raises the film's levels against the substrate's, from where a common vacuum level puts them.", "standard_errors": "Rough allowances for tied endings, a field in a slab, charge in r²SCAN's bands or a semimetal's gap on the k-mesh. They aren't statistical, and leave out the method's own error."}, "search": ["the learned potential PET-MAD, with D3's dispersion, relaxed 32 placings of 2 pairs of endings, and has a work of separation of 1.84 J/m² for this one", "BaTiO₃ ends, before relaxing and in one cell of its face, in TiO₂, BaO at 2.0 Å", "ZrN ends, before relaxing and in one cell of its face, in ZrN, ZrN at 2.3 Å"], "other_endings": ["in the same DFT with BaTiO₃ ending in BaO, TiO₂ at 2.0 Å, which ranks 1.24 J/m² behind: electron barrier 0.25 eV, hole barrier 3.26 eV, dipole +1.43 eV and work of separation 0.73 J/m², with a bare ionisation energy of 3.91 eV for BaTiO₃ and Zr–O nearest across (its joined cell's furthest atom, of O, moved 0.74 Å; less sure, for charge in r²SCAN's own bands and the start of a reaction or of mixing)"], "bonding": "shortest distance across 2.08 Å (Zr–O, the film's atom first); contacts within 1.17 times their covalent radii and 0.7 Å of both atoms' shortest: Zr–O 9.9 per nm² at 2.08–2.27 Å, N–Ti 1.2 per nm² at 2.23 Å, Zr–Ti 1.2 per nm² at 2.92 Å", "structure": {"cell_A": [[-8.016, 4.013, 0.0], [-4.035, -8.027, 0.0], [0.0, 0.0, 46.08]], "symbols": "Ba O Ti O O Ba O Ti O O Ba O Ti O O Ba O Ti O O Ba O Ti O O Ba O Ti O O Ba O Ti O O Ba O Ti O O Ba O Ti O O Ba O Ti O O Ba O Ti O O Ba O Ti O O Ba O Ti O O Ba O Ti O O Ba O Ti O O Ba O Ti O O Ba O Ti O O Ba O Ti O O Ba O Ti O O Ba O Ti O O Ba O Ti O O Ba O Ti O O Ba O Ti O O Ba O Ti O O Ba O Ti O O Zr N Zr N Zr N Zr N Zr N Zr N Zr N Zr N Zr N Zr N Zr N Zr N Zr N Zr N Zr N Zr N Zr N Zr N Zr N Zr N Zr N Zr N Zr N Zr N Zr N Zr N Zr N Zr N Zr N Zr N Zr N Zr N Zr N Zr N Zr N Zr N Zr N Zr N Zr N Zr N Zr N Zr N Zr N Zr N Zr N Zr N Zr N Zr N", "substrate_atoms": 125, "positions_from_the_learned_potential_A": [[-8.03, -4.02, 7.11], [-5.97, -1.95, 7.06], [-6.05, -2.04, 8.96], [-5.99, -3.95, 8.97], [-7.97, -1.97, 8.97], [-8.03, -4.01, 11.01], [-5.97, -1.95, 11.0], [-6.07, -2.05, 12.97], [-5.98, -3.93, 12.97], [-7.95, -1.96, 12.97], [-8.03, -4.01, 14.96], [-5.97, -1.95, 14.96], [-6.07, -2.05, 16.94], [-5.98, -3.93, 16.94], [-7.95, -1.96, 16.94], [-8.03, -4.01, 18.93], [-5.97, -1.95, 18.93], [-6.02, -2.02, 20.84], [-5.98, -3.94, 20.98], [-7.96, -1.98, 20.93], [-8.0, -4.03, 22.89], [-6.02, -1.81, 22.94], [-5.98, -2.35, 24.7], [-5.8, -4.02, 24.44], [-7.87, -2.22, 25.15], [-8.02, -0.0, 7.11], [-5.96, 2.06, 7.06], [-6.04, 1.97, 8.96], [-5.98, 0.07, 8.97], [-7.96, 2.05, 8.97], [-8.02, 0.0, 11.01], [-5.96, 2.06, 11.0], [-6.06, 1.97, 12.97], [-5.97, 0.08, 12.97], [-7.94, 2.06, 12.97], [-8.02, 0.01, 14.96], [-5.96, 2.06, 14.96], [-6.06, 1.97, 16.94], [-5.97, 0.08, 16.94], [-7.94, 2.06, 16.94], [-8.02, 0.01, 18.93], [-5.96, 2.06, 18.93], [-6.03, 1.99, 20.83], [-5.96, 0.1, 20.94], [-7.93, 2.06, 20.95], [-8.04, 0.02, 22.85], [-5.93, 2.17, 22.93], [-6.43, 2.33, 24.71], [-5.68, 0.85, 25.35], [-8.15, 2.01, 24.6], [-4.02, -4.02, 7.11], [-1.96, -1.95, 7.06], [-2.04, -2.04, 8.96], [-9.99, 0.07, 8.97], [-3.95, -1.97, 8.97], [-4.02, -4.01, 11.01], [-1.96, -1.95, 11.0], [-2.05, -2.05, 12.97], [-9.98, 0.08, 12.97], [-3.94, -1.96, 12.97], [-4.02, -4.01, 14.96], [-1.96, -1.95, 14.96], [-2.05, -2.05, 16.94], [-9.98, 0.08, 16.94], [-3.94, -1.96, 16.94], [-4.02, -4.01, 18.93], [-1.96, -1.95, 18.93], [-2.08, -1.99, 20.92], [-9.96, 0.05, 20.92], [-4.0, -1.96, 20.9], [-3.87, -4.03, 22.79], [-2.14, -1.95, 22.88], [-2.15, -2.07, 24.98], [-9.66, 0.05, 25.09], [-4.21, -1.82, 25.12], [-4.01, -0.0, 7.11], [-5.98, -5.96, 7.06], [-6.06, -6.05, 8.96], [-1.97, 0.07, 8.97], [-7.98, -5.98, 8.97], [-4.01, 0.0, 11.01], [-5.98, -5.96, 11.0], [-6.08, -6.06, 12.97], [-1.96, 0.08, 12.97], [-7.96, -5.97, 12.97], [-4.01, 0.01, 14.96], [-5.98, -5.97, 14.96], [-6.08, -6.06, 16.94], [-1.96, 0.08, 16.94], [-7.96, -5.97, 16.94], [-4.01, 0.01, 18.93], [-5.98, -5.97, 18.93], [-6.06, -6.05, 20.83], [-1.97, 0.06, 20.89], [-7.94, -5.97, 20.95], [-4.03, 0.09, 23.07], [-5.9, -6.16, 22.94], [-5.66, -6.16, 24.78], [-1.8, -0.07, 25.11], [-7.26, -5.78, 25.39], [-8.01, 4.01, 7.11], [-9.98, -1.95, 7.06], [-10.07, -2.04, 8.96], [-10.0, -3.95, 8.97], [-3.96, -5.98, 8.97], [-12.04, -4.01, 11.01], [-9.98, -1.95, 11.0], [-10.08, -2.05, 12.97], [-10.0, -3.93, 12.97], [-3.95, -5.97, 12.97], [-12.05, -4.01, 14.96], [-9.98, -1.95, 14.96], [-10.08, -2.05, 16.94], [-10.0, -3.93, 16.94], [-3.95, -5.97, 16.94], [-12.05, -4.01, 18.93], [-9.98, -1.95, 18.93], [-10.01, -2.02, 20.81], [-9.98, -3.92, 20.92], [-3.93, -5.98, 20.92], [-4.03, -8.0, 22.74], [-9.92, -1.97, 23.08], [-9.9, -1.88, 24.99], [-10.3, -3.84, 25.17], [-3.81, -5.54, 25.15], [-8.73, -4.65, 38.79], [-10.73, -3.65, 39.02], [-5.71, 1.37, 36.59], [-8.73, -4.65, 36.62], [-8.73, -4.65, 34.3], [-6.73, -5.66, 34.3], [-5.71, 1.37, 31.99], [-8.73, -4.65, 31.99], [-8.74, -4.64, 29.73], [-5.7, 1.36, 29.7], [-5.67, 1.29, 27.43], [-8.77, -4.65, 27.51], [-4.72, -6.66, 38.79], [-6.72, -5.65, 39.02], [-1.7, -0.64, 36.59], [-4.72, -6.66, 36.62], [-4.72, -6.66, 34.3], [-10.74, -3.65, 34.3], [-1.7, -0.64, 31.99], [-4.72, -6.66, 31.99], [-4.72, -6.65, 29.69], [-1.69, -0.64, 29.66], [-1.67, -0.55, 27.33], [-4.76, -6.61, 27.43], [-5.72, -3.65, 38.79], [-7.72, -2.64, 39.02], [-6.73, -5.66, 36.59], [-5.72, -3.65, 36.62], [-5.72, -3.65, 34.3], [-3.71, -4.65, 34.3], [-6.73, -5.66, 31.99], [-5.72, -3.65, 31.99], [-5.71, -3.63, 29.67], [-6.73, -5.65, 29.71], [-6.82, -5.61, 27.45], [-5.73, -3.61, 27.3], [-6.71, -0.64, 38.79], [-8.72, 0.37, 39.02], [-7.72, -2.65, 36.59], [-6.71, -0.64, 36.62], [-6.71, -0.64, 34.3], [-4.71, -1.64, 34.3], [-7.72, -2.65, 31.99], [-6.71, -0.64, 31.99], [-6.73, -0.65, 29.69], [-7.73, -2.64, 29.65], [-7.72, -2.63, 27.36], [-6.71, -0.67, 27.45], [-9.73, -1.64, 38.79], [-3.71, -4.65, 39.02], [-10.74, -3.65, 36.59], [-9.73, -1.64, 36.62], [-9.73, -1.64, 34.3], [-7.72, -2.65, 34.3], [-10.74, -3.65, 31.99], [-9.73, -1.64, 31.99], [-9.74, -1.63, 29.64], [-10.74, -3.65, 29.66], [-10.72, -3.71, 27.38], [-9.76, -1.67, 27.27], [-2.71, -2.65, 38.79], [-4.71, -1.64, 39.02], [-3.72, -4.65, 36.59], [-2.71, -2.65, 36.62], [-2.71, -2.65, 34.3], [-8.72, 0.36, 34.3], [-3.71, -4.65, 31.99], [-2.71, -2.65, 31.99], [-2.69, -2.65, 29.63], [-3.72, -4.65, 29.6], [-3.78, -4.68, 27.25], [-2.66, -2.61, 27.27], [-3.7, 0.36, 38.79], [-5.7, 1.37, 39.02], [-4.71, -1.64, 36.59], [-3.7, 0.36, 36.62], [-3.7, 0.36, 34.3], [-1.7, -0.64, 34.3], [-4.71, -1.64, 31.99], [-3.7, 0.36, 31.99], [-3.69, 0.34, 29.74], [-4.7, -1.64, 29.65], [-4.63, -1.63, 27.37], [-3.68, 0.36, 27.52], [-7.71, 2.37, 38.79], [-1.7, -0.64, 39.02], [-8.72, 0.36, 36.59], [-7.71, 2.37, 36.62], [-7.71, 2.37, 34.3], [-5.71, 1.37, 34.3], [-8.72, 0.36, 31.99], [-7.71, 2.37, 31.99], [-7.72, 2.36, 29.68], [-8.71, 0.36, 29.58], [-8.73, 0.38, 27.22], [-7.66, 2.35, 27.38]], "relaxed_positions_A": [[-8.03, -4.02, 7.11], [-5.97, -1.95, 7.06], [-6.05, -2.04, 8.96], [-5.99, -3.95, 8.97], [-7.97, -1.97, 8.97], [-8.03, -4.01, 11.01], [-5.97, -1.95, 11.0], [-6.07, -2.05, 12.97], [-5.98, -3.93, 12.97], [-7.95, -1.96, 12.97], [-8.03, -4.01, 14.96], [-5.97, -1.95, 14.96], [-6.07, -2.05, 16.94], [-5.98, -3.93, 16.94], [-7.95, -1.96, 16.94], [-8.03, -4.01, 18.93], [-5.97, -1.95, 18.93], [-6.0, -2.01, 20.87], [-5.99, -3.95, 20.99], [-7.97, -1.98, 20.93], [-8.02, -4.0, 22.88], [-6.01, -1.8, 22.94], [-5.98, -2.34, 24.71], [-5.83, -4.04, 24.49], [-7.87, -2.2, 25.13], [-8.02, -0.0, 7.11], [-5.96, 2.06, 7.06], [-6.04, 1.97, 8.96], [-5.98, 0.07, 8.97], [-7.96, 2.05, 8.97], [-8.02, 0.0, 11.01], [-5.96, 2.06, 11.0], [-6.06, 1.97, 12.97], [-5.97, 0.08, 12.97], [-7.94, 2.06, 12.97], [-8.02, 0.01, 14.96], [-5.96, 2.06, 14.96], [-6.06, 1.97, 16.94], [-5.97, 0.08, 16.94], [-7.94, 2.06, 16.94], [-8.02, 0.01, 18.93], [-5.96, 2.06, 18.93], [-6.01, 2.0, 20.84], [-5.97, 0.09, 20.94], [-7.95, 2.06, 20.97], [-8.04, 0.01, 22.86], [-5.9, 2.14, 22.94], [-6.38, 2.3, 24.72], [-5.71, 0.79, 25.42], [-8.11, 2.03, 24.61], [-4.02, -4.02, 7.11], [-1.96, -1.95, 7.06], [-2.04, -2.04, 8.96], [-9.99, 0.07, 8.97], [-3.95, -1.97, 8.97], [-4.02, -4.01, 11.01], [-1.96, -1.95, 11.0], [-2.05, -2.05, 12.97], [-9.98, 0.08, 12.97], [-3.94, -1.96, 12.97], [-4.02, -4.01, 14.96], [-1.96, -1.95, 14.96], [-2.05, -2.05, 16.94], [-9.98, 0.08, 16.94], [-3.94, -1.96, 16.94], [-4.02, -4.01, 18.93], [-1.96, -1.95, 18.93], [-2.05, -1.98, 20.89], [-9.96, 0.06, 20.92], [-3.99, -1.96, 20.92], [-3.89, -4.05, 22.78], [-2.13, -1.95, 22.96], [-2.13, -2.03, 24.85], [-9.7, 0.12, 25.15], [-4.16, -1.86, 25.16], [-4.01, -0.0, 7.11], [-5.98, -5.96, 7.06], [-6.06, -6.05, 8.96], [-1.97, 0.07, 8.97], [-7.98, -5.98, 8.97], [-4.01, 0.0, 11.01], [-5.98, -5.96, 11.0], [-6.08, -6.06, 12.97], [-1.96, 0.08, 12.97], [-7.96, -5.97, 12.97], [-4.01, 0.01, 14.96], [-5.98, -5.97, 14.96], [-6.08, -6.06, 16.94], [-1.96, 0.08, 16.94], [-7.96, -5.97, 16.94], [-4.01, 0.01, 18.93], [-5.98, -5.97, 18.93], [-6.03, -6.04, 20.85], [-1.98, 0.04, 20.9], [-7.96, -5.98, 20.95], [-4.05, 0.09, 23.03], [-5.93, -6.16, 22.96], [-5.69, -6.12, 24.78], [-1.82, -0.09, 25.17], [-7.31, -5.8, 25.46], [-8.01, 4.01, 7.11], [-9.98, -1.95, 7.06], [-10.07, -2.04, 8.96], [-10.0, -3.95, 8.97], [-3.96, -5.98, 8.97], [-12.04, -4.01, 11.01], [-9.98, -1.95, 11.0], [-10.08, -2.05, 12.97], [-10.0, -3.93, 12.97], [-3.95, -5.97, 12.97], [-12.05, -4.01, 14.96], [-9.98, -1.95, 14.96], [-10.08, -2.05, 16.94], [-10.0, -3.93, 16.94], [-3.95, -5.97, 16.94], [-12.05, -4.01, 18.93], [-9.98, -1.95, 18.93], [-9.98, -2.01, 20.91], [-9.99, -3.95, 20.92], [-3.98, -5.98, 20.92], [-4.01, -7.99, 22.75], [-9.95, -1.96, 23.02], [-9.89, -1.88, 25.11], [-10.27, -3.87, 25.17], [-3.86, -5.58, 25.17], [-8.78, -4.68, 38.89], [-10.78, -3.68, 39.11], [-5.76, 1.34, 36.69], [-8.78, -4.68, 36.72], [-8.78, -4.68, 34.4], [-6.78, -5.68, 34.4], [-5.76, 1.34, 32.09], [-8.78, -4.68, 32.09], [-8.79, -4.66, 29.82], [-5.75, 1.33, 29.73], [-5.74, 1.26, 27.46], [-8.79, -4.67, 27.6], [-4.77, -6.69, 38.89], [-6.78, -5.68, 39.11], [-1.75, -0.67, 36.69], [-4.77, -6.69, 36.72], [-4.77, -6.69, 34.4], [-10.79, -3.68, 34.4], [-1.75, -0.67, 32.09], [-4.77, -6.69, 32.09], [-4.76, -6.68, 29.79], [-1.74, -0.66, 29.69], [-1.72, -0.59, 27.36], [-4.79, -6.68, 27.53], [-5.77, -3.68, 38.89], [-7.77, -2.67, 39.11], [-6.78, -5.68, 36.69], [-5.77, -3.68, 36.72], [-5.77, -3.68, 34.4], [-3.76, -4.68, 34.4], [-6.78, -5.68, 32.09], [-5.77, -3.68, 32.09], [-5.75, -3.66, 29.77], [-6.79, -5.68, 29.75], [-6.86, -5.65, 27.48], [-5.76, -3.69, 27.47], [-6.76, -0.67, 38.89], [-8.77, 0.34, 39.11], [-7.77, -2.67, 36.69], [-6.76, -0.67, 36.72], [-6.76, -0.67, 34.4], [-4.76, -1.67, 34.4], [-7.77, -2.67, 32.09], [-6.76, -0.67, 32.09], [-6.79, -0.68, 29.79], [-7.77, -2.68, 29.69], [-7.73, -2.61, 27.29], [-6.8, -0.66, 27.57], [-9.78, -1.67, 38.89], [-3.76, -4.68, 39.11], [-10.79, -3.68, 36.69], [-9.78, -1.67, 36.72], [-9.78, -1.67, 34.4], [-7.77, -2.67, 34.4], [-10.79, -3.68, 32.09], [-9.78, -1.67, 32.09], [-9.78, -1.66, 29.69], [-10.79, -3.68, 29.69], [-10.72, -3.75, 27.35], [-9.8, -1.68, 27.34], [-2.76, -2.67, 38.89], [-4.76, -1.67, 39.11], [-3.77, -4.68, 36.69], [-2.76, -2.67, 36.72], [-2.76, -2.67, 34.4], [-8.77, 0.34, 34.4], [-3.76, -4.68, 32.09], [-2.76, -2.67, 32.09], [-2.75, -2.68, 29.76], [-3.77, -4.68, 29.65], [-3.83, -4.75, 27.26], [-2.76, -2.67, 27.49], [-3.75, 0.34, 38.89], [-5.75, 1.34, 39.11], [-4.76, -1.67, 36.69], [-3.75, 0.34, 36.72], [-3.75, 0.34, 34.4], [-1.75, -0.67, 34.4], [-4.76, -1.67, 32.09], [-3.75, 0.34, 32.09], [-3.75, 0.31, 29.82], [-4.76, -1.67, 29.68], [-4.7, -1.67, 27.34], [-3.74, 0.32, 27.61], [-7.76, 2.34, 38.89], [-1.75, -0.66, 39.11], [-8.77, 0.34, 36.69], [-7.76, 2.34, 36.72], [-7.76, 2.34, 34.4], [-5.76, 1.34, 34.4], [-8.77, 0.34, 32.09], [-7.76, 2.34, 32.09], [-7.77, 2.34, 29.77], [-8.78, 0.35, 29.64], [-8.81, 0.4, 27.22], [-7.74, 2.33, 27.49]], "largest_force_eV_per_A": 0.078}, "notes_on_the_results": {"warnings": ["The Fermi level has reached r²SCAN's own conduction band, whose carriers hold it back, so the barriers are less sure. The edges are read just behind the relaxed atoms.", "The crystals have begun to react or mix, and the values include that. These atoms have lost at least half of their shortest bonds to their own crystal, and are bonded to the other: 2 O of BaTiO₃ (from Ti to Zr)."]}, "run_times": ["structure search with the learned potential PET-MAD and D3 (221 atoms): 494 s on 16 vCPUs (AMD EPYC).", "r²SCAN+rVV10 potentials and edges of a bulk crystal in our DFT code (5 atoms): 17 s on 16 vCPUs (Intel Xeon).", "HSE06 band edges of a bulk crystal in our DFT code (5 atoms): 19 s on 16 vCPUs (Intel Xeon).", "r²SCAN+rVV10 relaxation of a slab in our DFT code, 5 runs (96 to 221 atoms): 45 to 1,100 s each on 16 vCPUs (AMD EPYC).", "r²SCAN+rVV10 single point of a slab in our DFT code, 2 runs (221 atoms): 203 to 215 s each on 60 vCPUs (AMD EPYC).", "r²SCAN+rVV10 single point of a slab in our DFT code, 3 runs (96 to 125 atoms): 107 to 146 s each on 16 vCPUs (AMD EPYC, Intel Xeon)."]}